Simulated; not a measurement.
{"reaction": "Rh(acac) + H2S → RhH(acac)(SH)", "what": "Oxidative addition in the gas: the metal inserts into the S–H bond of H2S.", "abbreviations": {"acac": "acetylacetonate, C5H7O2"}, "about": "One reaction of two uncharged molecules in the gas. The first is a precursor for atomic layer or chemical vapour deposition, a fragment of one or the product of its earlier exchanges, and the other a co-reactant, etchant, by-product or radical that it may meet. Such reactions run where doses overlap, and are only analogues of those on a surface. The reaction was listed by rule, so the same pair may react faster in another way, and its molecules may never have been made. Each is taken as a monomer, though some, such as BH3 and many of Al's, dimerise. Formulas show which atoms are joined, and no multiple bonds.", "method": {"program": "PySCF 2.15.1, in Gaussian basis sets with density fitting. Elements beyond Kr have scalar-relativistic core potentials, and lighter ones no relativity.", "search": "The learned potential OrbMol-v2 searched each molecule's shapes, conformers and spins. It sought the path from random guesses with the bonds half made, and by drawing the free molecules together, and followed each saddle down on both sides. Isomers of one complex are taken to interconvert freely.", "structures": "The lowest few forms of each molecule and the lowest path's saddles were relaxed in ωB97X-D3(BJ), in def2-TZVP with def2-SVP on C and H. So were that path's intermediates, and the reactants' complex and the deepest one where the potential binds them by over 34 kJ/mol, in one whole spin. That functional also gave the harmonic vibrations (by finite differences), the dipoles, the Mayer bond orders and the Hirshfeld charges, whose free atoms are spherical, spin-restricted Hartree–Fock ones.", "energies": "Single points on those structures in def2-TZVPD, with no counterpoise correction. ωB97M-V is the main method, and each molecule has the spin that is lowest in it. Open shells are unrestricted, and so is a singlet saddle, pair's complex or molecule with a partly filled d shell, where ωB97X-D3(BJ) finds that lower. Those states were tested for stability only in that functional, from which the others start. The d⁰ molecules of Cr, Ru and Os were tested too, unless a doubt says otherwise, but are taken as open shells only where all four functionals prefer that by 8 kJ/mol or more, since exact exchange favours it. Other singlet molecules are restricted and untested. r²SCAN has no exact exchange, and usually puts barriers too low. Spin–orbit coupling is left out, but for the levels of free O, OH and halogen atoms, which are from separate first-order PBE0 runs in our DFT code.", "CCSD(T)": "On restricted Hartree–Fock orbitals with a frozen core, in def2-TZVPP, plus MP2's change on going to def2-QZVPP. It isn't extrapolated to a complete basis. Transition metals' outer s and p shells, and the d shells of Ga to Br and In to I, are correlated in these valence bases with no counterpoise correction, which overbinds their saddles and complexes (by up to 26 kJ/mol, or 39%, in a few tests in MP2).", "thermal_terms": "Ideal gases at 1 bar, of rigid rotors with unscaled harmonic vibrations, each in one conformer. The entropy of modes under about 100 cm⁻¹ is damped by Grimme's formula. All the methods share these terms.", "rates": "Transition-state theory from the free reactants over each saddle, with Eckart's tunnelling. That is in series with their meeting, as hard spheres 5 Å across, and with the products' parting, by detailed balance with such a meeting (or for a single product, with its falling apart at kT/h). They're forward rates, in the limit of high pressure, with any complex in a steady state. An error of 10 kJ/mol changes one eightfold at 300 °C. The shared entropies' error can be tenfold too, and isn't in the spread."}, "known_errors": ["Against measurements on small molecules, ωB97M-V missed three of our five marks. Its reaction enthalpies are off by 7 kJ/mol on average (8%) in 27 cases with no transition metal, which passed, and by 20 (24%) in 14 with one, which missed. Its 16 rates of abstraction are off threefold on average, which passed. Its 12 other rates are off twentyfold, and their changes between like cases by 106%, which missed. The worst are its only two of transition metals: Ti(NMe2)4 with NH3 is ten million times too slow, for no known reason, and Fe(CO)4 with H2, which changes spin, 20,000 times too fast. Its 20 activation energies are off by 7 kJ/mol (42%), which missed. In that order CCSD(T), which lacks that Ti case, is off by 6%, 16%, elevenfold, eightfold and 21%. Four more cases have no calculated rate. Nearly all the rates are of silanes and germanes, and none is of Mo, W, Ru, Rh or Ir, nor of an exchange between centres, a silylation, an addition to an oxo or a transfer of O.", "In 47 random cases with a rate, most of them small, a separate search from other random starts gave one over ten times higher in 1 (2%), by 300,000 times, and over ten times lower in 2.", "DFT refines only the potential's lowest saddle for a stage, unless that fails. "], "molecules": {"Rh(acac)": {"spin": "triplet", "other_spins_over_it_kJ_mol": {"singlet, as one determinant that mixes spins (⟨S²⟩ is 0.48 in ωB97M-V), so the pure spin's gap can be twice this": {"ωB97M-V": 2.5, "PW6B95-D3(BJ)": -4.1, "PBE0-D3(BJ)": 1.7, "r²SCAN-D4": -6.0}}, "charges_e": ["Rh +0.36"], "dipole_D": 0.15, "symmetry_number": 2}, "H2S": {"spin": "singlet", "reacting_bonds": ["S–H 1.34 Å, order 0.99"], "charges_e": ["S -0.13"], "dipole_D": 1.16, "symmetry_number": 2}, "RhH(acac)(SH)": {"spin": "singlet", "other_spins_over_it_kJ_mol": {"triplet": {"ωB97M-V": 40.9, "PW6B95-D3(BJ)": 41.2, "PBE0-D3(BJ)": 35.2, "r²SCAN-D4": 33.3}}, "reacting_bonds": ["Rh–S 2.21 Å, order 1.19", "Rh–H 1.50 Å, order 0.93"], "charges_e": ["Rh +0.39"], "dipole_D": 4.92, "symmetry_number": 1}}, "the_parted_bond_in_the_product": "S–H 2.54 Å, order 0.08", "reaction_enthalpy_at_298_K_kJ_mol": {"ωB97M-V": -129.1, "PW6B95-D3(BJ)": -145.1, "PBE0-D3(BJ)": -152.9, "r²SCAN-D4": -203.6, "CCSD(T)": -166.7, "range": "74.5 kJ/mol, 47% of their mean size", "signs": "agree"}, "of_which_zero_point_kJ_mol": 9.4, "reaction_entropy_at_298_K_J_mol_K": -162.5, "ωB97M-V_reaction_free_energy_at_1_bar_kJ_mol": {"100 °C": -68.1, "200 °C": -51.4, "300 °C": -34.9, "400 °C": -18.5}, "paths": [{"whole_spin": "singlet", "tries": 96, "path": "The lowest found. A lower one may exist.", "stages": [{"no_barrier": "On the potential the free reactants can fall together into an intermediate with both the old and the new bonds with no barrier. ωB97X-D3(BJ) single points at 23 places on that approach, from +3 to -108 kJ/mol over those molecules in their lowest spins, show none over 4 kJ/mol, though one between two of them wouldn't show, and that functional and basis tend to bind more than ωB97M-V does."}, {"imaginary_mode_cm-1": "376i", "enthalpy_over_the_free_reactants_at_298_K_kJ_mol": {"ωB97M-V": -96.7, "PW6B95-D3(BJ)": -113.7, "PBE0-D3(BJ)": -122.1, "r²SCAN-D4": -162.7, "CCSD(T)": -136.8, "range": "66.0 kJ/mol, 52% of their mean size", "signs": "agree"}, "of_which_zero_point_kJ_mol": 4.1, "entropy_at_298_K_J_mol_K": -166.2, "parting": ["S–H 1.67 Å, order 0.43"], "forming": ["Rh–S 2.31 Å, order 0.80", "Rh–H 1.59 Å, order 0.58"], "charge_on_the_first_reactants_atoms_e": 0.11, "structure_Å": "Rh 0.00 0.00 0.00; C 1.45 2.26 -3.35; H 2.52 2.27 -3.08; H 1.35 2.12 -4.43; H 1.04 3.23 -3.06; C 0.76 1.18 -2.56; O 0.83 1.30 -1.30; C 0.09 0.13 -3.23; H 0.12 0.15 -4.32; C -0.61 -0.92 -2.64; C -1.28 -1.96 -3.51; H -2.36 -1.98 -3.28; H -1.14 -1.76 -4.58; H -0.87 -2.95 -3.27; O -0.78 -1.13 -1.39; S -0.94 -1.31 1.66; H 0.48 -1.30 0.78; H -1.39 -2.33 0.91"}]}, {"whole_spin": "triplet", "tries": 176, "path": "The lowest found. A lower one may exist.", "stages": [{"saddle_between": "an intermediate with both the old and the new bonds and the product, by descents in DFT", "imaginary_mode_cm-1": "686i", "enthalpy_over_the_free_reactants_at_298_K_kJ_mol": {"ωB97M-V": -58.9, "PW6B95-D3(BJ)": -71.8, "PBE0-D3(BJ)": -85.9, "r²SCAN-D4": -127.6, "range": "68.7 kJ/mol, 80% of their mean size", "signs": "agree"}, "of_which_zero_point_kJ_mol": -0.4, "entropy_at_298_K_J_mol_K": -142.7, "parting": ["S–H 1.74 Å, order 0.42"], "forming": ["Rh–S 2.23 Å, order 0.97", "Rh–H 1.61 Å, order 0.61"], "charge_on_the_first_reactants_atoms_e": 0.05, "spin_on_them": 1.83, "structure_Å": "Rh 0.00 0.00 0.00; C 0.34 2.42 -3.71; H 1.44 2.45 -3.80; H -0.10 2.30 -4.71; H 0.01 3.38 -3.28; C -0.04 1.30 -2.77; O 0.43 1.40 -1.60; C -0.87 0.25 -3.25; H -1.18 0.33 -4.30; C -1.31 -0.87 -2.55; C -2.17 -1.90 -3.25; H -3.12 -1.99 -2.71; H -2.36 -1.64 -4.30; H -1.66 -2.87 -3.20; O -1.06 -1.14 -1.32; S 0.86 1.25 1.64; H 1.38 -0.19 0.81; H 0.92 0.45 2.72"}], "lowest_complexes_found": [{"what": "the reactants' complex", "enthalpy_over_the_free_reactants_at_298_K_kJ_mol": {"ωB97M-V": -95.6, "PW6B95-D3(BJ)": -99.2, "PBE0-D3(BJ)": -108.7, "r²SCAN-D4": -125.2, "range": "29.6 kJ/mol, 28% of their mean size", "signs": "agree"}, "entropy_at_298_K_J_mol_K": -135.8, "parting": ["S–H 1.35 Å, order 0.95"], "forming": ["Rh–S 2.32 Å, order 0.68", "Rh–H 2.89 Å, order 0.00"], "charge_on_the_first_reactants_atoms_e": -0.15, "spin_on_them": 1.95}]}], "rates": {"whole_spin": "singlet", "°C": [100, 200, 300, 400], "log10_rate_constant_cm3_per_molecule_and_s": {"ωB97M-V": [-9.4, -9.3, -9.3, -9.3], "PW6B95-D3(BJ)": [-9.4, -9.3, -9.3, -9.3], "PBE0-D3(BJ)": [-9.4, -9.3, -9.3, -9.3], "r²SCAN-D4": [-9.4, -9.3, -9.3, -9.3], "CCSD(T)": [-9.4, -9.3, -9.3, -9.3], "range": [0.0, 0.0, 0.0, 0.0]}, "ωB97M-V_log10_chance_per_collision": [0.0, 0.0, 0.0, 0.0], "ωB97M-V_limited_at_300_°C_by": "the reactants' meeting, so this is only a ceiling, and the need to line up can make the real rate far lower", "ωB97M-V_tunnelling_factor_at_the_highest_saddle": [1.0, 1.0, 1.0, 1.0]}, "doubts": ["A single product has to lose its energy in collisions, so at a reactor's low pressure the rate can be far lower, or the product may fall apart in another way.", "Some of these results are doubtful; see the notes after them."], "notes_on_the_results": {"doubts": ["Rh(acac) is lower as a singlet in PW6B95-D3(BJ) (4 kJ/mol) and r²SCAN-D4 (6 kJ/mol), but every method's values are for the triplet.", "In DFT the triplet path stops at an intermediate, and the rest of the way wasn't followed, so a higher saddle may have been missed.", "The rate is the singlet path's, which the reactants in their lowest spins can reach only by a change of spin. That crossing wasn't calculated, and can make it far slower.", "Its highest saddle lies below the free reactants in electronic energy, where transition-state theory overstates the rate."]}, "run_times": ["search over shapes, conformers and spins, with the learned potential OrbMol-v2, 3 runs (3 to 18 atoms): 6 to 61 s each on 4 vCPUs (Intel Xeon).", "ωB97X-D3(BJ) relaxations and vibrations, and single points in four functionals, in PySCF (15 atoms): 2,084 s on 8 vCPUs (AMD EPYC).", "ωB97X-D3(BJ) relaxations and vibrations, and single points in four functionals, in PySCF (3 atoms): 7 s on 4 vCPUs (Intel Xeon).", "ωB97X-D3(BJ) relaxations and vibrations, and single points in four functionals, in PySCF (18 atoms): 5,053 s on 16 vCPUs (Intel Xeon).", "search for a reaction's path, with the learned potential OrbMol-v2, 3 runs (18 atoms): 297 to 494 s each on 16 vCPUs (AMD EPYC, Intel Xeon).", "ωB97X-D3(BJ) single points along a path, in PySCF (18 atoms): 2,587 s on 8 vCPUs (AMD EPYC).", "ωB97X-D3(BJ) saddle search and vibrations, and single points in four functionals, in PySCF, 2 runs (18 atoms): 1,602 to 6,286 s each on 8 vCPUs (AMD EPYC, Intel Xeon).", "CCSD(T) in a triple-zeta basis, and MP2 in that and a quadruple-zeta one, in PySCF, 3 runs (15 to 18 atoms): 6,762 to 16,687 s each on 32 vCPUs (AMD EPYC, Intel Xeon).", "ωB97X-D3(BJ) relaxation of a complex, its vibrations, and single points in four functionals, in PySCF (18 atoms): 4,314 s on 8 vCPUs (AMD EPYC).", "CCSD(T) in a triple-zeta basis, and MP2 in that and a quadruple-zeta one, in PySCF (3 atoms): 4 s on 4 vCPUs (AMD EPYC)."]}